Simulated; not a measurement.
{"subject": "Segregation of Ag to the Σ5 (210)[001] symmetric tilt boundary of Cu (fcc)", "series": ["Guests at the Σ5 (210)[001] symmetric tilt boundary of Cu (fcc), in which the guest changes", "Ag at the grain boundaries of Cu (fcc), in which the boundary changes", "Ag at the Σ5 (210)[001] symmetric tilt boundary of fcc metals, in which the host changes"], "method": "Plane-wave PAW r²SCAN, at a cutoff of 450 eV, with no spin–orbit coupling, zero-point energy or entropy. The periodic cell has 180 sites and one guest for every 0.86 nm² of the boundary, 8.8 Å from its images. Its size is fixed, and its second boundary, whose atoms are held, is 12.3 Å away. The learned potential PET-MAD proposed forms at the boundary from 20 starts. r²SCAN relaxed 6 of those forms, mostly the likeliest to be lowest. The perfect crystal, in a cell of 108 sites, was searched likewise. The starts had the guest both on sites and in holes, and an atom that it replaces goes to the perfect crystal. A guest beside a vacancy wasn't tried, and a large one may lie lower there. Relaxations ran to 0.015 eV/Å, looser than the program's default, on 4 k-points with a Gaussian smearing of 0.25 eV. Each energy is a single point on 27 k-points, at a smearing of 0.15 eV, with a search for lower electronic states, extrapolated to no smearing. In those the program solves a few k-points and interpolates to the rest, which isn't its default, and the search's trials take a coarser mesh. The other cells' meshes are about as dense. The other methods are such single points on r²SCAN's lowest structures, scaled to their own volume of Cu: PBEsol (360 eV, lengths × 0.9964) and RPBE (360 eV, lengths × 1.0269). Neighbours are an element's atoms up to 1.25 times as far as its nearest. A segregation energy is a form's energy less that of the guest's lowest form in the perfect crystal, so a negative one means that the boundary binds it. Whether the guest would dissolve or precipitate isn't tested.", "known_errors": "In our tests on 14 cases in metals, twice the area moved the lowest segregation energy by 0.04 eV on average (6% of the mean size, and at most 0.20 eV), and the change in the work of separation by 0.05 eV on average (5% of the mean size, and at most 0.39 eV). Harder searches on other potentials found a form over 0.05 eV lower, in the bulk or at the boundary, in none of 40 random cases, and on the faces in 1 of 40.", "lab_check": "This sort missed its lab check, of segregation energies in metals. Differences between guests' enthalpies in one metal were off by 0.43 eV, or 139% of their measured size. The median of three of our higher-energy boundaries stood for a polycrystal. Ours is the lowest site's energy at 0 K, while a measurement is made hot, and averages over many sites.", "clean_boundary": {"method": "r²SCAN", "crystal": "fcc", "sigma": 5, "disorientation_deg": 36.87, "energy_J_m2": 0.999, "excess_volume_A": 0.35, "work_of_separation_J_m2": 2.86, "roomiest_hole_radius_A": 2.02, "roomiest_hole_radius_in_the_bulk_A": 1.79, "repeat_in_coincidence_cells": 1, "found_by": "A search of 1,082 trials on interatomic potentials, ranked by the learned PET-MAD, varied the grains' slide, the boundary's number of atoms and its repeat, at the crystal's composition. r²SCAN relaxed the lowest candidates, and this is the lowest of those that ended soundly, or the simplest that ties with it."}, "in_the_perfect_crystal": [{"form": "in place of Cu", "r²SCAN": {"site_without_the_guest": {"neighbours": "12 Cu at a mean 2.53 Å", "Voronoi_volume_A3": 11.4}, "guest_to_neighbours_A": {"Cu": [2.59, 2.59, 2.59, 2.59, 2.59, 2.59, 2.59, 2.59, 2.59, 2.59, 2.59, 2.59]}, "guest_Voronoi_volume_A3": 12.3, "largest_move_of_the_host_A": 0.06, "guest_Bader_charge_e": -0.17}}], "at_the_boundary": [{"form": "in place of Cu, on the plane (the roomiest site)", "such_places_per_nm2": 7.0, "r²SCAN": {"site_without_the_guest": {"neighbours": "12 Cu at a mean 2.63 Å", "Voronoi_volume_A3": 13.3}, "guest_to_neighbours_A": {"Cu": [2.67, 2.67, 2.67, 2.67, 2.68, 2.68, 2.68, 2.68, 2.71, 2.72, 2.72, 2.72]}, "guest_Voronoi_volume_A3": 14.2, "largest_move_of_the_host_A": 0.11, "guest_Bader_charge_e": -0.11, "segregation_energy_eV": -0.59}}, {"form": "in place of Cu, 1.7 Å from the plane", "such_places_per_nm2": 13.99, "r²SCAN": {"site_without_the_guest": {"neighbours": "11 Cu at a mean 2.55 Å", "Voronoi_volume_A3": 12.5}, "guest_to_neighbours_A": {"Cu": [2.53, 2.53, 2.57, 2.63, 2.63, 2.67, 2.68, 2.69, 2.78, 2.78, 2.86, 3.1]}, "guest_Voronoi_volume_A3": 14.0, "largest_move_of_the_host_A": 0.23, "guest_Bader_charge_e": -0.08, "segregation_energy_eV": -0.37}}, {"form": "on a site of Cu, whose atom it has pushed into a hole, on the plane", "such_places_per_nm2": 7.0, "r²SCAN": {"site_without_the_guest": {"neighbours": "12 Cu at a mean 2.63 Å", "Voronoi_volume_A3": 13.3}, "guest_to_neighbours_A": {"Cu": [2.56, 2.63, 2.63, 2.66, 2.66, 2.66, 2.66, 2.75, 2.75, 2.8, 2.8, 2.81, 2.81]}, "guest_Voronoi_volume_A3": 13.8, "largest_move_of_the_host_but_for_the_pushed_atom_A": 0.42, "guest_Bader_charge_e": -0.1, "segregation_energy_eV": -0.17}}, {"form": "in place of Cu, 1.1 Å from the plane", "such_places_per_nm2": 13.99, "r²SCAN": {"site_without_the_guest": {"neighbours": "10 Cu at a mean 2.49 Å", "Voronoi_volume_A3": 11.8}, "guest_to_neighbours_A": {"Cu": [2.36, 2.53, 2.54, 2.54, 2.56, 2.56, 2.58, 2.71, 2.72, 2.72]}, "guest_Voronoi_volume_A3": 13.4, "largest_move_of_the_host_A": 0.21, "guest_Bader_charge_e": -0.19, "segregation_energy_eV": -0.06}}, {"form": "in place of Cu, 2.6 Å from the plane", "such_places_per_nm2": 13.99, "r²SCAN": {"site_without_the_guest": {"neighbours": "12 Cu at a mean 2.53 Å", "Voronoi_volume_A3": 11.5}, "guest_to_neighbours_A": {"Cu": [2.55, 2.55, 2.57, 2.59, 2.6, 2.61, 2.61, 2.63, 2.64, 2.64, 2.64, 2.68]}, "guest_Voronoi_volume_A3": 12.6, "largest_move_of_the_host_A": 0.13, "guest_Bader_charge_e": -0.17, "segregation_energy_eV": -0.06}}, {"form": "in place of Cu, 3.4 Å from the plane (the tightest site)", "such_places_per_nm2": 13.99, "r²SCAN": {"site_without_the_guest": {"neighbours": "12 Cu at a mean 2.53 Å", "Voronoi_volume_A3": 11.4}, "guest_to_neighbours_A": {"Cu": [2.49, 2.57, 2.57, 2.57, 2.58, 2.59, 2.59, 2.6, 2.63, 2.63, 2.67, 2.68]}, "guest_Voronoi_volume_A3": 12.4, "largest_move_of_the_host_A": 0.11, "guest_Bader_charge_e": -0.17, "segregation_energy_eV": 0.0}}], "lowest_form": {"segregation_energy_eV": {"r²SCAN": -0.59, "PBEsol": -0.57, "RPBE": -0.49}, "agreement": "The methods agree on the sign. In r²SCAN, PBEsol and RPBE the boundary binds the guest. They span 0.10 eV, or 17% of the largest."}, "cohesion": {"method": "The cell is parted at the weakest cut that was found for the clean boundary (others may be as weak) by 13 Å of vacuum, with a dipole correction, and relaxed. The change in the work of separation is the guest's energy on the faces less that in its lowest form at the boundary (Rice and Wang's measure), so a positive one strengthens it and a negative one embrittles it. This is ideal brittle parting, with no plasticity, and it matters only as far as the guest gathers there. r²SCAN relaxed 4 of the potential's forms on the faces.", "lab_check": "This sort passed its lab check, of the sign of a guest's effect on cohesion in metals. Most of those measurements are loose, and the size of the change is unchecked.", "with_the_guest_in_its_lowest_form_on_or_just_under_either_face": {"form": "in place of Cu, 0.3 Å beyond the outermost plane of a face", "r²SCAN": {"site_without_the_guest": {"neighbours": "6 Cu at a mean 2.46 Å"}, "guest_off_that_site_A": 0.33, "guest_to_neighbours_A": {"Cu": [2.62, 2.62, 2.64, 2.64, 2.66, 2.68]}, "largest_move_of_the_host_A": 0.06, "guest_Bader_charge_e": -0.05, "change_in_work_function_eV": -0.07, "segregation_energy_eV": -0.86}, "change_in_work_of_separation_eV_per_guest": {"r²SCAN": -0.26, "PBEsol": -0.21, "RPBE": -0.26}, "at_this_coverage": {"r²SCAN": {"J_m2": -0.05, "percent_of_the_clean_work": -1.7}}, "agreement": "The methods agree on the sign. In r²SCAN, PBEsol and RPBE it lowers the work of separation of the boundary. They span 0.05 eV, or 19% of the largest."}, "with_the_guest_left_where_that_cut_finds_it": "the same form"}, "structure": {"about": "The lowest form at the boundary, relaxed in r²SCAN, in Å, from the guest outwards. The boundary is normal to z.", "cell": [[10.727, 0.0, 0.0], [3.576, 7.995, 0.0], [0.0, 0.0, 24.686]], "atoms": "Ag 0.00 0.00 0.00; Cu -1.82 -0.85 1.76; Cu 1.82 -0.85 1.76; Cu -1.82 -0.86 -1.76; Cu 1.82 -0.85 -1.76; Cu -1.83 1.58 -1.15; Cu 1.84 1.58 -1.15; Cu -1.83 1.59 1.15; Cu 1.83 1.59 1.15; Cu 0.00 0.75 -2.61; Cu 0.00 0.75 2.61; Cu 0.00 -2.46 1.15; Cu 0.00 -2.47 -1.15; Cu 0.00 3.14 -1.68; Cu 0.00 3.14 1.68; Cu -3.56 -0.01 0.00; Cu 3.57 0.00 0.00; Cu 0.00 -1.63 3.42; Cu 0.00 -1.64 -3.42; Cu 1.79 -3.99 0.00; Cu -1.77 -4.00 0.00; Cu 3.58 -2.43 1.14; Cu 3.58 -2.43 -1.13; Cu -3.57 -2.44 1.14; Cu -3.57 -2.45 -1.13; Cu -3.59 0.72 -2.59; Cu -3.59 0.72 2.59; Cu 3.60 0.72 -2.58; Cu 3.60 0.72 2.58; Cu -1.79 2.36 -3.42; Cu 1.80 2.35 -3.42; Cu -1.79 2.36 3.42; Cu 1.80 2.36 3.42; Cu 1.80 -3.27 2.58; Cu 1.80 -3.28 -2.58; Cu -1.79 -3.29 2.57; Cu -1.79 -3.29 -2.57; Cu -1.79 -0.06 -4.19; Cu -1.79 -0.05 4.19; Cu 1.80 -0.06 -4.18; Cu 1.80 -0.05 4.19; Cu -3.59 3.16 -1.70; Cu 3.60 3.15 -1.70; Cu -3.59 3.17 1.70; Cu 3.60 3.15 1.70; Cu -3.58 -1.65 3.42; Cu -3.58 -1.65 -3.42; Cu 0.00 1.54 -4.99; Cu 0.00 1.55 4.99; Cu 3.59 -1.64 3.42; Cu 3.60 -1.65 -3.42; Cu -5.36 -0.85 1.68; Cu -5.35 -0.85 -1.68; Cu 5.37 1.55 -1.13; Cu 5.37 1.56 1.13; Cu 0.00 3.93 -4.16; Cu 0.00 3.93 4.17; Cu -1.79 -2.46 -4.97; Cu -1.79 -2.46 4.98; Cu 1.79 -2.45 -4.98; Cu 1.79 -2.45 4.98; Cu 0.00 -0.85 -5.79; Cu 0.00 -0.85 5.80; Cu -3.57 1.54 -4.99; Cu -3.57 1.54 4.99; Cu 3.59 1.54 -4.99; Cu 3.59 1.55 4.99; Cu -5.37 -3.99 0.00; Cu -3.57 3.94 -4.17; Cu -3.57 3.94 4.18; Cu 3.58 3.94 -4.17; Cu 3.58 3.94 4.17; Cu 5.37 2.36 -3.42; Cu 5.37 2.36 3.42; Cu -5.36 -3.29 2.57; Cu -5.36 -3.29 -2.57; Cu -5.36 -0.06 -4.18; Cu -5.36 -0.06 4.18; Cu -1.78 3.14 -5.80; Cu 1.80 3.15 -5.79; Cu -1.78 3.15 5.80; Cu 1.79 3.15 5.80; Cu -1.78 0.75 -6.57; Cu -1.78 0.75 6.58; Cu 1.80 0.75 -6.57; Cu 1.80 0.75 6.57; Cu -3.57 -0.85 -5.80; Cu -3.57 -0.85 5.80; Cu 3.58 -0.85 -5.80; Cu 3.58 -0.85 5.80; Cu 0.01 -3.25 -6.57; Cu 0.01 -3.25 6.57; Cu -5.36 -2.46 4.98; Cu -5.36 -2.47 -4.98; Cu 0.01 2.35 -7.39; Cu 0.01 2.35 7.39; Cu -1.78 -1.65 -7.38; Cu -1.78 -1.65 7.38; Cu 1.79 -1.65 -7.38; Cu 1.79 -1.64 7.38; Cu -3.57 -3.25 -6.57; Cu -3.57 -3.25 6.57; Cu 3.58 -3.25 -6.57; Cu 3.58 -3.25 6.57; Cu 0.01 -0.05 -8.19; Cu 0.01 -0.05 8.19; Cu 5.37 3.15 -5.79; Cu 5.37 3.15 5.80; Cu 5.37 0.75 -6.57; Cu 5.37 0.75 6.57; Cu -3.57 2.35 -7.38; Cu -3.57 2.35 7.39; Cu 3.58 2.35 -7.38; Cu 3.58 2.35 7.39; Cu -3.57 -0.05 -8.19; Cu -3.57 -0.05 8.20; Cu 3.58 -0.05 -8.19; Cu 3.58 -0.05 8.20; Cu -1.78 1.54 -8.94; Cu -1.78 1.54 8.95; Cu 1.79 1.54 -8.94; Cu 1.80 1.54 8.95; Cu -1.78 3.95 -8.19; Cu -5.36 -1.65 -7.38; Cu -5.36 -1.65 7.38; Cu 1.79 3.95 -8.19; Cu -1.78 3.95 8.19; Cu 1.79 3.95 8.19; Cu 0.01 -2.46 -8.94; Cu 0.01 -2.46 8.94; Cu -3.57 -2.46 -8.94; Cu -3.57 -2.46 8.94; Cu 3.58 -2.46 -8.94; Cu 3.58 -2.46 8.94; Cu -1.78 -0.82 -9.78; Cu -1.78 -0.82 9.78; Cu 1.79 -0.82 -9.78; Cu 1.79 -0.82 9.79; Cu 0.01 3.18 -9.78; Cu 0.01 3.18 9.79; Cu 5.37 1.54 -8.94; Cu 5.37 1.54 8.95; Cu 5.37 3.95 -8.19; Cu 5.37 3.95 8.19; Cu 0.01 0.74 -10.67; Cu 0.01 0.74 10.67; Cu -3.57 3.18 -9.78; Cu -3.57 3.18 9.79; Cu 3.58 3.18 -9.78; Cu 3.58 3.18 9.79; Cu -5.36 -0.82 -9.78; Cu -5.36 -0.82 9.79; Cu -3.57 0.74 -10.67; Cu -3.57 0.74 10.67; Cu 3.58 0.74 -10.67; Cu 3.58 0.74 10.67; Cu -1.78 -3.25 -10.67; Cu -1.78 -3.25 10.67; Cu 1.79 -3.25 -10.67; Cu 1.79 -3.25 10.67; Cu 0.01 -1.67 -11.21; Cu 0.01 -1.67 11.21; Cu -1.78 2.33 -11.21; Cu 1.80 2.33 -11.21; Cu -1.78 2.33 11.21; Cu 1.80 2.33 11.21; Cu -3.57 -1.67 -11.21; Cu -3.57 -1.67 11.21; Cu 3.58 -1.67 -11.21; Cu 3.58 -1.67 11.21; Cu -5.36 -3.25 -10.67; Cu -5.36 -3.25 10.67; Cu -1.78 -0.12 -12.34; Cu 1.79 -0.12 -12.34; Cu 5.37 2.33 -11.21; Cu 5.37 2.33 11.21; Cu 0.01 3.88 -12.34; Cu -3.57 3.88 -12.34; Cu 3.58 3.88 -12.34; Cu -5.36 -0.12 -12.34"}, "run_times": ["relaxations with the learned potential PET-MAD, which propose the guest's sites, 3 runs (108 to 180 atoms): 132 to 329 s each on 16 vCPUs (AMD EPYC).", "r²SCAN relaxation, 12 runs (108 to 181 atoms): 87 to 320 s each on 8 vCPUs (AMD EPYC).", "r²SCAN single point, with a search for lower electronic states, in the DFT code (108 atoms): 354 s on 16 vCPUs (AMD EPYC).", "r²SCAN single point, with a search for lower electronic states, in the DFT code, 7 runs (108 to 181 atoms): 40 to 73 s each on one H200.", "PBEsol stresses of the perfect crystal, for its lattice, in the DFT code (1 atoms): 4 s on 16 vCPUs (AMD EPYC).", "PBEsol single point, with a search for lower electronic states, in the DFT code, 2 runs (108 atoms): 292 to 319 s each on 8 vCPUs (AMD EPYC).", "RPBE stresses of the perfect crystal, for its lattice, in the DFT code (1 atoms): 5 s on 16 vCPUs (AMD EPYC).", "RPBE single point, with a search for lower electronic states, in the DFT code, 2 runs (108 atoms): 348 to 466 s each on 8 vCPUs (AMD EPYC).", "r²SCAN single point, with a search for lower electronic states, in the DFT code, 2 runs (180 atoms): 78 to 94 s each on one H100.", "PBEsol single point, with a search for lower electronic states, in the DFT code, 2 runs (180 atoms): 28 to 29 s each on one H200.", "RPBE single point, with a search for lower electronic states, in the DFT code, 2 runs (180 atoms): 31 to 38 s each on one H100.", "r²SCAN relaxation, 4 runs (180 to 181 atoms): 13 to 21 s each on one H200.", "r²SCAN relaxation, 2 runs (180 to 181 atoms): 206 to 222 s each on 16 vCPUs (AMD EPYC).", "r²SCAN single point, with a search for lower electronic states, in the DFT code, 2 runs (180 to 181 atoms): 607 to 634 s each on 32 vCPUs (AMD EPYC).", "PBEsol single point, with a search for lower electronic states, in the DFT code, 2 runs (180 atoms): 543 to 823 s each on 16 vCPUs (AMD EPYC).", "RPBE single point, with a search for lower electronic states, in the DFT code, 2 runs (180 atoms): 585 to 619 s each on 16 vCPUs (AMD EPYC)."]}